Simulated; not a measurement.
{"material": "Fm-3m NdSb(100) on F-43m CdS(110)", "family": "metals on semiconductors and insulators", "design": {"substrate": "CdS F-43m", "film": "NdSb", "fit": 1}, "method": "One abrupt interface between two stoichiometric slabs in vacuum, at 0 K, with the film strained to the substrate. Indices are on the axes of each space group's standard setting. Each crystal was relaxed beforehand in r²SCAN+rVV10 in VASP. The learned potential PET-MAD ranked its faces and endings, and with D3 chose the arrangement, and but for magnetic metals and some other magnets set the film's thinning and inner displacements and each slab's far face, which DFT holds as they are. r²SCAN+rVV10 in our DFT code (PAW, 480 eV, dipole correction) relaxed up to 6 Å on each side of the interface, and the same atoms of each slab alone, for up to three pairs of endings. The values are those of the pair with the highest work of separation less the cost of its two cuts, which is the potential's less what the bare slabs gain in DFT. Band edges are those of the unstrained bulk crystals in HSE06, plus any spin–orbit shift from r²SCAN in VASP, lined up by the atoms' potentials in each slab's middle, and followed to the interface along any field there.", "check_against_measurements": {"summary": "The barriers were compared with published measurements on 249 pairs, whatever face was measured and with a pair's two barriers related by its measured gap, and were 0.45 eV off for electrons and 0.53 for holes (root mean square), with the largest misses on wide gaps. Their differences between two substrates under one metal beat predicting none, though for electrons only narrowly without the gaps of over 5 eV, but those between two metals on one substrate didn't: they were 0.44 eV off against 0.38, though 70% of those measured at 0.2 eV or more had the right sign. The works were compared with those of 62 pairs, mostly from liquid drops on ceramics or glass and then raised by 28% (the median by which the solid metals' calculated surface energies exceed their liquids' measured surface tensions), and were 0.76 J/m² too high on average, most of all on nitrides, SiC and diamond, and their differences were worse than predicting none (1.04 against 0.54 J/m²). The dipole is unchecked. Where two metals' barriers were calculated to differ by 0.65 eV or more, the measured difference was typically a third of that, so a ranking of metals is the calculation's, and may not hold in real contacts. The 25 electron barriers that were calculated at 0.6 eV or less, with 1.5 eV or more for holes, were 0.5 eV too low on average. About a fifth of the library was added after this comparison: most of its magnets, ordered alloys and semimetals, every crystal of over 24 atoms, and those with Pr, Nd or a noble gas. Eleven electron barriers with those metals, seven of them Cr's, were then 0.77 eV off, or 0.43 without Cr on BN, which was 2.2 eV too low. Three more were stopped unfinished.", "properties": {"electron barrier": {"bar": "missed, with an error in a change of substrate of 0.63 eV, against a bar of 0.40 and 1.31 for predicting no change", "least_change_taken_as_resolved": "0.65 eV"}, "hole barrier": {"bar": "missed, with an error in a change of substrate of 0.80 eV, against a bar of 0.40 and 1.71 for predicting no change", "least_change_taken_as_resolved": "0.8 eV"}}, "failed": {"a barrier's change between two metals on one substrate": "an error of 0.44 eV, against a bar of 0.40 and 0.38 for predicting no change", "work of separation": "an error in a change of 1.04 J/m², against a bar of 0.45 and 0.54 for predicting no change"}}, "known_limit": "Against measurements of liquid metals on crystals with a gap, this method's works of separation did worse than predicting no change. They are those of ideal, clean faces, and can be many times the measured ones, above all on diamond, SiC and nitrides. Our DFT code often warns that a k-mesh, which is shifted off Γ, lacks the crystal's symmetry. For 107 bulk crystals with that warning, the HSE06 gaps were within 0.1 eV of VASP's. Its effect on the slabs is untested.", "warnings": ["The 4f electrons of Nd are held in the core, as for a trivalent atom, by pslibrary's PAW files with an added f projector that was set by agreement with VASP.", "Nothing tests how far the two crystals would react in time, or whether this interface could be grown. Other faces, endings or oxygen contents can give very different values."], "caution": "Some of these results are doubtful; see the notes after them.", "substrate": {"formula": "CdS", "space_group": "F-43m", "lattice_lengths_A": [5.862, 5.862, 5.862], "face": "(110)", "cells_in_the_ending": 1, "outer_planes_before_relaxing": "CdS, CdS at 2.1 Å", "on_the_relaxed_bare_face": "each element's outermost atom lies at a depth of 0.0 Å for S and 0.7 Å for Cd", "hse06_gap_eV": 2.11, "r2scan_rvv10_gap_without_spin_orbit_coupling_eV": 1.5, "spin_orbit_coupling_included": true, "bare_ionisation_energy_eV": 6.69, "bare_electron_affinity_eV": 4.58}, "film": {"formula": "NdSb", "space_group": "Fm-3m", "lattice_lengths_A": [6.386, 6.386, 6.386], "face": "(100)", "cells_in_the_ending": 1, "outer_planes_before_relaxing": "NdSb, NdSb at 3.2 Å", "on_the_relaxed_bare_face": "each element's outermost atom lies at a depth of 0.0 Å for Sb and 0.2 Å for Nd", "note": "The lattice lengths are the unstrained crystal's, and the bare levels the strained film's.", "bare_work_function_eV": 3.97}, "fit": "6 cells of NdSb(100) on 5 of CdS(110), with [01-3] along [1-11], in 121.5 Å² and 158 atoms; the film is strained by +2.6% and −3.2% in the plane and +0.3% along its normal", "values": {"electron_barrier_eV": 0.09, "hole_barrier_eV": 2.02, "work_of_separation_J_per_m2": 0.61, "shortest_distance_across_A": 2.74, "interface_dipole_eV": -0.71}, "standard_errors": {"electron_barrier_eV": 0.2, "hole_barrier_eV": 0.2, "interface_dipole_eV": 0.2}, "definitions": {"electron_barrier_eV": "The substrate's conduction edge less the Fermi level.", "hole_barrier_eV": "The Fermi level less the substrate's valence edge.", "work_of_separation_J_per_m2": "The energy to part the interface into two relaxed slabs, with the film still strained.", "shortest_distance_across_A": "The shortest distance between an atom of the substrate and one of the film.", "interface_dipole_eV": "How far joining raises the film's levels against the substrate's, from where a common vacuum level puts them.", "standard_errors": "Rough allowances for tied endings, a field in a slab, charge in r²SCAN's bands or a semimetal's gap on the k-mesh. They aren't statistical, and leave out the method's own error."}, "search": ["the learned potential PET-MAD, with D3's dispersion, relaxed 32 placings, and has a work of separation of 0.69 J/m² for this one", "CdS ends, before relaxing and in one cell of its face, in CdS, CdS at 2.1 Å", "NdSb ends, before relaxing and in one cell of its face, in NdSb, NdSb at 3.2 Å", "the potential has no spin, and was given La in place of Nd"], "other_endings": [], "bonding": "shortest distance across 2.74 Å (Sb–Cd, the film's atom first); contacts within 1.17 times their covalent radii and 0.7 Å of both atoms' shortest: Sb–Cd 4.1 per nm² at 2.74–2.99 Å, Nd–S 5.8 per nm² at 2.84–3.30 Å, Nd–Cd 2.5 per nm² at 3.44–3.54 Å", "structure": {"cell_A": [[-8.29, 5.862, 0.0], [-4.145, -11.724, 0.0], [0.0, 0.0, 48.0]], "symbols": "Cd S Cd S Cd S Cd S Cd S Cd S Cd S Cd S Cd S Cd S Cd S Cd S Cd S Cd S Cd S Cd S Cd S Cd S Cd S Cd S Cd S Cd S Cd S Cd S Cd S Cd S Cd S Cd S Cd S Cd S Cd S Cd S Cd S Cd S Cd S Cd S Cd S Cd S Cd S Cd S Cd S Cd S Cd S Cd S Cd S Cd S Cd S Cd S Cd S Cd S Cd S Cd S Cd S Cd S Cd S Nd Sb Nd Sb Nd Sb Nd Sb Nd Sb Nd Sb Nd Sb Nd Sb Nd Sb Nd Sb Nd Sb Nd Sb Nd Sb Nd Sb Nd Sb Nd Sb Nd Sb Nd Sb Nd Sb Nd Sb Nd Sb Nd Sb Nd Sb Nd Sb", "substrate_atoms": 110, "positions_from_the_learned_potential_A": [[-8.28, -5.42, 7.97], [-6.21, -4.27, 7.32], [-6.21, -2.9, 9.42], [-8.28, -1.44, 9.59], [-8.29, -5.81, 11.65], [-6.21, -4.35, 11.56], [-6.22, -2.93, 13.66], [-8.29, -1.47, 13.66], [-8.29, -5.86, 15.74], [-6.22, -4.4, 15.74], [-6.22, -2.93, 17.81], [-8.29, -1.47, 17.81], [-8.29, -5.86, 19.88], [-6.22, -4.4, 19.88], [-6.22, -2.93, 21.95], [-8.29, -1.47, 21.95], [-8.33, -5.76, 23.97], [-6.22, -4.36, 24.06], [-6.21, -2.83, 26.07], [-8.25, -1.34, 26.04], [-9.08, -7.11, 28.08], [-6.14, -4.09, 28.21], [-8.28, 0.44, 7.97], [-6.21, 1.59, 7.32], [-6.21, 2.96, 9.42], [-8.28, 4.42, 9.59], [-8.29, 0.05, 11.65], [-6.21, 1.51, 11.56], [-6.22, 2.93, 13.66], [-8.29, 4.4, 13.66], [-8.29, 0.0, 15.74], [-6.22, 1.47, 15.74], [-6.22, 2.93, 17.81], [-8.29, 4.4, 17.81], [-8.29, 0.0, 19.88], [-6.22, 1.47, 19.88], [-6.22, 2.93, 21.95], [-8.29, 4.4, 21.95], [-8.38, 0.06, 23.94], [-6.22, 1.36, 23.93], [-6.52, 2.86, 25.86], [-8.34, 4.51, 26.47], [-8.18, -0.13, 28.25], [-6.19, 1.48, 28.0], [-4.14, -5.42, 7.97], [-2.06, -4.27, 7.32], [-2.07, -2.9, 9.42], [-4.14, -1.44, 9.59], [-4.14, -5.81, 11.65], [-2.07, -4.35, 11.56], [-2.07, -2.93, 13.66], [-4.15, -1.47, 13.66], [-4.15, -5.86, 15.74], [-2.07, -4.4, 15.74], [-2.07, -2.93, 17.81], [-4.15, -1.47, 17.81], [-4.15, -5.86, 19.88], [-2.07, -4.4, 19.88], [-2.07, -2.93, 21.95], [-4.15, -1.47, 21.95], [-4.12, -5.79, 23.98], [-2.09, -4.28, 24.12], [-2.0, -3.02, 26.36], [-4.03, -1.45, 26.26], [-4.63, -6.12, 28.09], [-2.33, -4.83, 28.2], [-4.14, 0.44, 7.97], [-6.21, -10.13, 7.32], [-6.21, -8.76, 9.42], [-8.28, -7.31, 9.59], [-4.14, 0.05, 11.65], [-6.21, -10.21, 11.56], [-6.22, -8.79, 13.66], [-8.29, -7.33, 13.66], [-4.15, 0.0, 15.74], [-2.07, 1.47, 15.74], [-6.22, -8.79, 17.81], [-8.29, -7.33, 17.81], [-4.15, 0.0, 19.88], [-2.07, 1.47, 19.88], [-6.22, -8.79, 21.95], [-8.29, -7.33, 21.95], [-4.14, -0.1, 24.09], [-2.05, 1.28, 23.87], [-6.21, -8.74, 25.65], [-8.42, -7.56, 25.77], [-3.93, 0.26, 28.12], [-6.18, -9.73, 27.95], [-4.14, -11.28, 7.97], [-10.36, -4.27, 7.32], [-10.36, -2.9, 9.42], [-4.14, -7.31, 9.59], [-4.14, -11.68, 11.65], [-10.36, -4.35, 11.56], [-10.36, -2.93, 13.66], [-4.15, -7.33, 13.66], [0.0, 0.0, 15.74], [-10.36, -4.4, 15.74], [-10.36, -2.93, 17.81], [-4.15, -7.33, 17.81], [0.0, 0.0, 19.88], [-10.36, -4.4, 19.88], [-10.36, -2.93, 21.95], [-4.15, -7.33, 21.95], [-8.3, 5.66, 24.18], [-10.46, -4.45, 23.97], [-10.22, -2.85, 25.89], [-4.12, -7.38, 25.99], [-3.82, -10.52, 28.17], [-9.68, -4.58, 27.71], [-7.3, -1.8, 40.5], [-4.19, -2.78, 40.68], [-4.19, -2.79, 37.35], [-7.3, -1.81, 37.33], [-7.28, -1.79, 34.0], [-4.23, -2.81, 34.03], [-4.14, -3.05, 30.08], [-7.36, -1.64, 30.67], [-9.37, -7.66, 40.5], [-6.26, -8.64, 40.68], [-6.26, -8.65, 37.35], [-9.37, -7.67, 37.33], [-9.31, -7.63, 34.08], [-6.26, -8.69, 34.06], [-6.23, -8.83, 30.7], [-9.26, -7.54, 30.79], [-11.44, -3.76, 40.5], [-8.33, -4.73, 40.68], [-8.33, -4.74, 37.35], [-11.45, -3.76, 37.33], [-11.41, -3.76, 34.09], [-8.32, -4.7, 34.0], [-8.24, -4.58, 30.26], [-11.44, -3.76, 30.9], [-5.23, -5.71, 40.5], [-10.41, -0.83, 40.68], [-10.4, -0.83, 37.35], [-5.23, -5.72, 37.33], [-5.24, -5.73, 34.08], [-10.4, -0.83, 34.08], [-10.43, -0.74, 30.81], [-5.24, -5.92, 30.93], [-9.37, 2.11, 40.5], [-6.26, 1.13, 40.68], [-6.26, 1.12, 37.35], [-9.37, 2.1, 37.33], [-9.42, 2.1, 34.12], [-6.26, 1.17, 34.12], [-6.26, 1.23, 30.83], [-9.29, 2.16, 31.02], [-3.15, 0.15, 40.5], [-8.33, 5.04, 40.68], [-8.33, 5.03, 37.35], [-3.15, 0.15, 37.33], [-3.2, 0.11, 34.07], [-8.32, 5.04, 34.16], [-8.32, 4.99, 31.04], [-3.24, -0.12, 30.87]], "relaxed_positions_A": [[-8.28, -5.42, 7.97], [-6.21, -4.27, 7.32], [-6.21, -2.9, 9.42], [-8.28, -1.44, 9.59], [-8.29, -5.81, 11.65], [-6.21, -4.35, 11.56], [-6.22, -2.93, 13.66], [-8.29, -1.47, 13.66], [-8.29, -5.86, 15.74], [-6.22, -4.4, 15.74], [-6.22, -2.93, 17.81], [-8.29, -1.47, 17.81], [-8.29, -5.86, 19.88], [-6.22, -4.4, 19.88], [-6.22, -2.93, 21.95], [-8.29, -1.47, 21.95], [-8.31, -5.76, 23.98], [-6.21, -4.34, 24.08], [-6.22, -2.82, 26.15], [-8.25, -1.32, 26.07], [-9.05, -7.05, 28.08], [-6.13, -4.04, 28.32], [-8.28, 0.44, 7.97], [-6.21, 1.59, 7.32], [-6.21, 2.96, 9.42], [-8.28, 4.42, 9.59], [-8.29, 0.05, 11.65], [-6.21, 1.51, 11.56], [-6.22, 2.93, 13.66], [-8.29, 4.4, 13.66], [-8.29, 0.0, 15.74], [-6.22, 1.47, 15.74], [-6.22, 2.93, 17.81], [-8.29, 4.4, 17.81], [-8.29, 0.0, 19.88], [-6.22, 1.47, 19.88], [-6.22, 2.93, 21.95], [-8.29, 4.4, 21.95], [-8.38, 0.05, 23.96], [-6.24, 1.37, 23.93], [-6.48, 2.85, 25.91], [-8.31, 4.52, 26.46], [-8.23, -0.08, 28.3], [-6.19, 1.45, 28.02], [-4.14, -5.42, 7.97], [-2.06, -4.27, 7.32], [-2.07, -2.9, 9.42], [-4.14, -1.44, 9.59], [-4.14, -5.81, 11.65], [-2.07, -4.35, 11.56], [-2.07, -2.93, 13.66], [-4.15, -1.47, 13.66], [-4.15, -5.86, 15.74], [-2.07, -4.4, 15.74], [-2.07, -2.93, 17.81], [-4.15, -1.47, 17.81], [-4.15, -5.86, 19.88], [-2.07, -4.4, 19.88], [-2.07, -2.93, 21.95], [-4.15, -1.47, 21.95], [-4.12, -5.79, 24.0], [-2.08, -4.27, 24.11], [-2.01, -3.02, 26.38], [-4.04, -1.46, 26.23], [-4.63, -6.06, 28.04], [-2.37, -4.81, 28.21], [-4.14, 0.44, 7.97], [-6.21, -10.13, 7.32], [-6.21, -8.76, 9.42], [-8.28, -7.31, 9.59], [-4.14, 0.05, 11.65], [-6.21, -10.21, 11.56], [-6.22, -8.79, 13.66], [-8.29, -7.33, 13.66], [-4.15, 0.0, 15.74], [-2.07, 1.47, 15.74], [-6.22, -8.79, 17.81], [-8.29, -7.33, 17.81], [-4.15, 0.0, 19.88], [-2.07, 1.47, 19.88], [-6.22, -8.79, 21.95], [-8.29, -7.33, 21.95], [-4.16, -0.09, 24.09], [-2.05, 1.29, 23.87], [-6.21, -8.78, 25.7], [-8.4, -7.55, 25.77], [-3.93, 0.22, 28.12], [-6.17, -9.77, 27.99], [-4.14, -11.28, 7.97], [-10.36, -4.27, 7.32], [-10.36, -2.9, 9.42], [-4.14, -7.31, 9.59], [-4.14, -11.68, 11.65], [-10.36, -4.35, 11.56], [-10.36, -2.93, 13.66], [-4.15, -7.33, 13.66], [0.0, 0.0, 15.74], [-10.36, -4.4, 15.74], [-10.36, -2.93, 17.81], [-4.15, -7.33, 17.81], [0.0, 0.0, 19.88], [-10.36, -4.4, 19.88], [-10.36, -2.93, 21.95], [-4.15, -7.33, 21.95], [-8.29, 5.67, 24.17], [-10.44, -4.44, 23.97], [-10.19, -2.86, 25.92], [-4.11, -7.4, 25.98], [-3.83, -10.63, 28.13], [-9.66, -4.54, 27.78], [-7.3, -1.82, 40.34], [-4.19, -2.8, 40.52], [-4.19, -2.81, 37.19], [-7.3, -1.83, 37.17], [-7.29, -1.81, 33.95], [-4.22, -2.84, 33.89], [-4.18, -3.07, 30.36], [-7.36, -1.66, 30.69], [-9.37, -7.68, 40.34], [-6.26, -8.66, 40.52], [-6.26, -8.67, 37.19], [-9.37, -7.69, 37.17], [-9.3, -7.66, 34.01], [-6.28, -8.71, 34.0], [-6.22, -8.86, 30.76], [-9.26, -7.59, 30.76], [-11.44, -3.77, 40.34], [-8.33, -4.75, 40.52], [-8.33, -4.76, 37.19], [-11.45, -3.78, 37.17], [-11.42, -3.78, 34.02], [-8.32, -4.72, 33.9], [-8.24, -4.6, 30.37], [-11.43, -3.79, 30.86], [-5.23, -5.73, 40.34], [-10.41, -0.84, 40.52], [-10.41, -0.85, 37.19], [-5.23, -5.73, 37.17], [-5.25, -5.74, 34.01], [-10.41, -0.85, 34.0], [-10.42, -0.76, 30.86], [-5.24, -5.98, 30.9], [-9.37, 2.09, 40.34], [-6.26, 1.11, 40.52], [-6.26, 1.1, 37.19], [-9.37, 2.08, 37.17], [-9.39, 2.08, 34.04], [-6.24, 1.13, 34.04], [-6.23, 1.19, 30.85], [-9.25, 2.15, 30.97], [-3.15, 0.13, 40.34], [-8.33, 5.02, 40.52], [-8.33, 5.01, 37.19], [-3.16, 0.13, 37.17], [-3.21, 0.09, 34.01], [-8.32, 5.02, 34.07], [-8.29, 4.98, 31.04], [-3.18, -0.14, 30.83]], "largest_force_eV_per_A": 0.051}, "notes_on_the_results": {"warnings": ["The Fermi level has reached r²SCAN's own conduction band, whose carriers hold it back, so the barriers are less sure. The edges are read just behind the relaxed atoms.", "NdSb has few states at its Fermi level, which its faces, strain or doping can therefore move, and it's calculated without spin–orbit coupling.", "The joined cell has rearranged, moving an atom of Cd in CdS by 1.4 Å, and another search could end elsewhere."]}, "run_times": ["structure search with the learned potential PET-MAD and D3 (158 atoms): 241 s on 16 vCPUs (AMD EPYC).", "r²SCAN+rVV10 potentials and edges of a bulk crystal in our DFT code (2 atoms): 13 s on 16 vCPUs (Intel Xeon).", "HSE06 band edges of a bulk crystal in our DFT code (2 atoms): 7 s on 16 vCPUs (Intel Xeon).", "r²SCAN+rVV10 relaxation of a slab in our DFT code, 3 runs (48 to 158 atoms): 92 to 575 s each on 16 vCPUs (AMD EPYC, Intel Xeon).", "r²SCAN+rVV10 single point of a slab in our DFT code, 2 runs (110 to 158 atoms): 144 to 498 s each on 60 vCPUs (AMD EPYC).", "r²SCAN+rVV10 single point of a slab in our DFT code (48 atoms): 85 s on 16 vCPUs (AMD EPYC)."]}